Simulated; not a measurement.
{"material": "Pm-3m SrTiO₃(100) on P4/nmm NdOCl(001)", "family": "junctions of semiconductors and insulators", "design": {"substrate": "NdOCl", "film": "SrTiO3", "fit": 1}, "method": "One abrupt interface between two stoichiometric slabs in vacuum, at 0 K, with the film strained to the substrate. Indices are on the axes of each space group's standard setting. Each crystal was relaxed beforehand in r²SCAN+rVV10 in VASP. The learned potential PET-MAD ranked its faces and endings, and with D3 chose the arrangement, and but for magnetic metals and some other magnets set the film's thinning and inner displacements and each slab's far face, which DFT holds as they are. r²SCAN+rVV10 in our DFT code (PAW, 480 eV, dipole correction) relaxed up to 6 Å on each side of the interface, and the same atoms of each slab alone, for up to three pairs of endings. The values are those of the pair with the highest work of separation less the cost of its two cuts, which is the potential's less what the bare slabs gain in DFT. Band edges are those of the unstrained bulk crystals in HSE06, plus any spin–orbit shift from r²SCAN in VASP, lined up by the atoms' potentials in each slab's middle, and followed to the interface along any field there.", "check_against_measurements": {"summary": "The valence offsets were compared with published measurements on 103 pairs, whatever face was measured, and the conduction offsets on 40, many of them derived from measured gaps. They were 0.91 and 0.93 eV off (root mean square). Half of the valence offsets were within 0.38 eV, but 19 missed by over 1 eV, and the worst by 3.9 eV. Sorted afterwards, those with a face that is said to be made neutral by a partly filled plane, or with a warning of a field, did no better than predicting no change, and those with a gap of over 6 eV were about 1.2 eV off. The work and the dipole are unchecked. About a fifth of the library was added after this comparison: most of its magnets, ordered alloys and semimetals, every crystal of over 24 atoms, and those with Pr, Nd or a noble gas.", "properties": {"valence offset": {"bar": "missed, with a mean error in a change of 0.92 eV, against a bar of 0.35 and 1.76 for predicting no change", "least_change_taken_as_resolved": "0.95 eV"}, "conduction offset": {"bar": "missed, with a mean error in a change of 0.70 eV, against a bar of 0.35 and 1.42 for predicting no change", "least_change_taken_as_resolved": "0.95 eV"}}}, "warnings": ["The 4f electrons of Nd are held in the core, as for a trivalent atom, by pslibrary's PAW files with an added f projector that was set by agreement with VASP.", "In real NdOCl, 4f levels can lie inside this gap, which may then be narrower by half an eV or more, and neither code has them.", "Nothing tests how far the two crystals would react in time, or whether this interface could be grown. Other faces, endings or oxygen contents can give very different values."], "substrate": {"formula": "NdOCl", "space_group": "P4/nmm", "lattice_lengths_A": [4.031, 4.031, 6.765], "face": "(001)", "cells_in_the_ending": 1, "outer_planes_before_relaxing": "Cl, Nd at 1.3 Å, O₂ at 2.5 Å", "on_the_relaxed_bare_face": "each element's outermost atom lies at a depth of 0.0 Å for Cl, 1.4 Å for Nd and 2.6 Å for O", "hse06_gap_eV": 5.94, "r2scan_rvv10_gap_without_spin_orbit_coupling_eV": 5.06, "spin_orbit_coupling_included": true, "bare_ionisation_energy_eV": 8.0, "bare_electron_affinity_eV": 2.06}, "film": {"formula": "SrTiO3", "space_group": "Pm-3m", "lattice_lengths_A": [3.902, 3.902, 3.902], "face": "(100)", "cells_in_the_ending": 1, "outer_planes_before_relaxing": "TiO₂, SrO at 2.0 Å", "on_the_relaxed_bare_face": "each element's outermost atom lies at a depth of 0.0 Å for O, 0.1 Å for Ti and 1.8 Å for Sr", "note": "The lattice lengths are the unstrained crystal's, and the bare levels the strained film's.", "hse06_gap_eV": 3.34, "r2scan_rvv10_gap_without_spin_orbit_coupling_eV": 2.27, "spin_orbit_coupling_included": true, "bare_ionisation_energy_eV": 7.06, "bare_electron_affinity_eV": 3.72}, "fit": "1 cell of SrTiO₃(100) on 1 of NdOCl(001), with [001] along [100], in 16.3 Å² and 43 atoms; the film is strained by +3.3% and +3.3% in the plane and −1.6% along its normal", "values": {"valence_offset_eV": 1.8, "conduction_offset_eV": -0.81, "work_of_separation_J_per_m2": 0.66, "shortest_distance_across_A": 2.65, "interface_dipole_eV": 0.85, "alignment": "straddling (type I), with the lower conduction edge in SrTiO₃ and the higher valence edge in SrTiO₃"}, "standard_errors": {}, "definitions": {"valence_offset_eV": "The film's valence edge less the substrate's.", "conduction_offset_eV": "The film's conduction edge less the substrate's.", "work_of_separation_J_per_m2": "The energy to part the interface into two relaxed slabs, with the film still strained.", "shortest_distance_across_A": "The shortest distance between an atom of the substrate and one of the film.", "interface_dipole_eV": "How far joining raises the film's levels against the substrate's, from where a common vacuum level puts them."}, "search": ["the learned potential PET-MAD, with D3's dispersion, relaxed 32 placings of 2 pairs of endings, and has a work of separation of 0.80 J/m² for this one", "NdOCl ends, before relaxing and in one cell of its face, in Cl, Nd at 1.3 Å, O₂ at 2.5 Å", "SrTiO₃ ends, before relaxing and in one cell of its face, in TiO₂, SrO at 2.0 Å", "the potential has no spin, and was given La in place of Nd"], "other_endings": ["in the same DFT with SrTiO₃ ending in SrO, TiO₂ at 2.0 Å, which ranks 0.09 J/m² behind: valence offset +2.74 eV, conduction offset +0.14 eV, dipole −0.61 eV and work of separation 0.57 J/m², with a bare ionisation energy of 4.65 eV for SrTiO₃ and Sr–Cl nearest across (its joined cell's furthest atom, of Sr, moved 0.33 Å)"], "bonding": "shortest distance across 2.65 Å (Ti–Cl, the film's atom first); contacts within 1.17 times their covalent radii and 0.7 Å of both atoms' shortest: Ti–Cl 6.2 per nm² at 2.65 Å", "structure": {"cell_A": [[4.031, 0.0, 0.0], [0.0, 4.031, 0.0], [0.0, 0.0, 51.84]], "symbols": "Cl Nd O O Nd Cl Cl Nd O O Nd Cl Cl Nd O O Nd Cl Sr O Ti O O Sr O Ti O O Sr O Ti O O Sr O Ti O O Sr O Ti O O", "substrate_atoms": 18, "positions_from_the_learned_potential_A": [[2.02, 0.0, 6.6], [0.0, 2.02, 8.04], [0.0, 0.0, 9.28], [2.02, 2.02, 9.28], [2.02, 0.0, 10.52], [0.0, 2.02, 11.91], [2.02, 0.0, 13.65], [0.0, 2.02, 14.98], [0.0, 0.0, 16.16], [2.02, 2.02, 16.16], [2.02, 0.0, 17.35], [0.0, 2.02, 18.68], [2.02, 0.0, 20.41], [4.03, 2.01, 21.79], [0.0, 0.0, 23.04], [2.02, 2.01, 23.03], [2.02, 4.03, 24.28], [4.03, 2.02, 25.53], [2.02, 0.22, 44.99], [3.84, 2.09, 45.24], [4.02, 2.24, 43.39], [3.94, 0.11, 43.33], [1.88, 2.16, 43.33], [1.94, 0.17, 41.34], [3.88, 2.11, 41.41], [3.91, 2.14, 39.51], [3.91, 0.13, 39.51], [1.9, 2.14, 39.51], [1.9, 0.13, 37.59], [3.91, 2.14, 37.59], [3.91, 2.14, 35.67], [3.91, 0.13, 35.67], [1.9, 2.14, 35.67], [1.9, 0.13, 33.75], [3.91, 2.14, 33.75], [3.79, 2.25, 31.84], [3.92, 0.08, 31.84], [1.94, 2.13, 31.84], [1.8, 0.22, 29.82], [3.97, 2.08, 29.93], [3.77, 2.28, 28.1], [3.92, 0.05, 28.05], [1.97, 2.13, 28.05]], "relaxed_positions_A": [[2.02, 0.0, 6.6], [0.0, 2.02, 8.04], [0.0, 0.0, 9.28], [2.02, 2.02, 9.28], [2.02, 0.0, 10.52], [0.0, 2.02, 11.91], [2.02, 0.0, 13.65], [0.0, 2.02, 14.98], [0.0, 0.0, 16.16], [2.02, 2.02, 16.16], [2.02, 0.0, 17.35], [0.0, 2.02, 18.68], [2.02, 0.0, 20.41], [4.03, 2.02, 21.75], [-0.0, 0.0, 22.94], [2.01, 2.02, 22.94], [2.02, 4.03, 24.14], [4.03, 2.02, 25.43], [2.01, 0.23, 44.96], [3.84, 2.09, 45.2], [4.01, 2.24, 43.35], [3.93, 0.11, 43.3], [1.87, 2.16, 43.29], [1.94, 0.17, 41.31], [3.87, 2.11, 41.37], [3.91, 2.14, 39.47], [3.91, 0.13, 39.47], [1.89, 2.14, 39.47], [1.89, 0.13, 37.55], [3.91, 2.14, 37.55], [3.91, 2.14, 35.63], [3.91, 0.13, 35.63], [1.89, 2.14, 35.63], [1.89, 0.13, 33.71], [3.91, 2.14, 33.71], [3.8, 2.25, 31.81], [3.92, 0.08, 31.8], [1.94, 2.13, 31.8], [1.8, 0.21, 29.78], [3.97, 2.08, 29.88], [3.78, 2.27, 28.06], [3.92, 0.05, 28.0], [1.97, 2.13, 28.0]], "largest_force_eV_per_A": 0.06}, "run_times": ["structure search with the learned potential PET-MAD and D3 (43 atoms): 102 s on 16 vCPUs (AMD EPYC).", "r²SCAN+rVV10 potentials and edges of a bulk crystal in our DFT code, 2 runs (5 to 6 atoms): 4 to 5 s each on 16 vCPUs (AMD EPYC).", "HSE06 band edges of a bulk crystal in our DFT code (6 atoms): 30 s on 16 vCPUs (Intel Xeon).", "HSE06 band edges of a bulk crystal in our DFT code (5 atoms): 5 s on 16 vCPUs (Intel Xeon).", "r²SCAN+rVV10 relaxation of a slab in our DFT code, 5 runs (18 to 43 atoms): 22 to 339 s each on 16 vCPUs (AMD EPYC, Intel Xeon).", "r²SCAN+rVV10 single point of a slab in our DFT code, 5 runs (18 to 43 atoms): 9 to 90 s each on 16 vCPUs (AMD EPYC, Intel Xeon)."]}